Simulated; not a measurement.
{"material": "Fm-3m CaF₂(111) on P6₃/mmc BN(0001)", "family": "junctions of semiconductors and insulators", "design": {"substrate": "BN", "film": "CaF2", "fit": 1}, "method": "One abrupt interface between two stoichiometric slabs in vacuum, at 0 K, with the film strained to the substrate. Indices are on the axes of each space group's standard setting. Each crystal was relaxed beforehand in r²SCAN+rVV10 in VASP. The learned potential PET-MAD ranked its faces and endings, and with D3 chose the arrangement, and but for magnetic metals and some other magnets set the film's thinning and inner displacements and each slab's far face, which DFT holds as they are. r²SCAN+rVV10 in our DFT code (PAW, 480 eV, dipole correction) relaxed up to 6 Å on each side of the interface, and the same atoms of each slab alone, for up to three pairs of endings. The values are those of the pair with the highest work of separation less the cost of its two cuts, which is the potential's less what the bare slabs gain in DFT. Band edges are those of the unstrained bulk crystals in HSE06, plus any spin–orbit shift from r²SCAN in VASP, lined up by the atoms' potentials in each slab's middle, and followed to the interface along any field there.", "check_against_measurements": {"summary": "The valence offsets were compared with published measurements on 103 pairs, whatever face was measured, and the conduction offsets on 40, many of them derived from measured gaps. They were 0.91 and 0.93 eV off (root mean square). Half of the valence offsets were within 0.38 eV, but 19 missed by over 1 eV, and the worst by 3.9 eV. Sorted afterwards, those with a face that is said to be made neutral by a partly filled plane, or with a warning of a field, did no better than predicting no change, and those with a gap of over 6 eV were about 1.2 eV off. The work and the dipole are unchecked. About a fifth of the library was added after this comparison: most of its magnets, ordered alloys and semimetals, every crystal of over 24 atoms, and those with Pr, Nd or a noble gas.", "properties": {"valence offset": {"bar": "missed, with a mean error in a change of 0.92 eV, against a bar of 0.35 and 1.76 for predicting no change", "least_change_taken_as_resolved": "0.95 eV"}, "conduction offset": {"bar": "missed, with a mean error in a change of 0.70 eV, against a bar of 0.35 and 1.42 for predicting no change", "least_change_taken_as_resolved": "0.95 eV"}}}, "known_limit": "Our DFT code often warns that a k-mesh, which is shifted off Γ, lacks the crystal's symmetry. For 107 bulk crystals with that warning, the HSE06 gaps were within 0.1 eV of VASP's. Its effect on the slabs is untested.", "warnings": ["Nothing tests how far the two crystals would react in time, or whether this interface could be grown. Other faces, endings or oxygen contents can give very different values."], "substrate": {"formula": "BN", "space_group": "P6_3/mmc", "lattice_lengths_A": [2.502, 2.502, 6.471], "face": "(0001)", "cells_in_the_ending": 1, "outer_planes_before_relaxing": "BN, BN at 3.2 Å", "on_the_relaxed_bare_face": "each element's outermost atom lies at a depth of 0.0 Å for B and 0.0 Å for N", "hse06_gap_eV": 5.52, "r2scan_rvv10_gap_without_spin_orbit_coupling_eV": 4.72, "spin_orbit_coupling_included": false, "bare_ionisation_energy_eV": 6.58, "bare_electron_affinity_eV": 1.07}, "film": {"formula": "CaF2", "space_group": "Fm-3m", "lattice_lengths_A": [5.427, 5.427, 5.427], "face": "(111)", "cells_in_the_ending": 1, "outer_planes_before_relaxing": "F, Ca at 0.8 Å, F at 1.6 Å", "on_the_relaxed_bare_face": "each element's outermost atom lies at a depth of 0.0 Å for F and 0.8 Å for Ca", "note": "The lattice lengths are the unstrained crystal's, and the bare levels the strained film's.", "hse06_gap_eV": 9.49, "r2scan_rvv10_gap_without_spin_orbit_coupling_eV": 7.94, "spin_orbit_coupling_included": false, "bare_ionisation_energy_eV": 9.69, "bare_electron_affinity_eV": 0.2}, "fit": "3 cells of CaF₂(111) on 7 of BN(0001), with [11-2] along [5-4-10], in 38.0 Å² and 138 atoms; the film is strained by −0.4% and −0.4% in the plane and +0.4% along its normal", "values": {"valence_offset_eV": -2.8, "conduction_offset_eV": 1.18, "work_of_separation_J_per_m2": 0.28, "shortest_distance_across_A": 2.92, "interface_dipole_eV": 0.31, "alignment": "straddling (type I), with the lower conduction edge in BN and the higher valence edge in BN"}, "standard_errors": {}, "definitions": {"valence_offset_eV": "The film's valence edge less the substrate's.", "conduction_offset_eV": "The film's conduction edge less the substrate's.", "work_of_separation_J_per_m2": "The energy to part the interface into two relaxed slabs, with the film still strained.", "shortest_distance_across_A": "The shortest distance between an atom of the substrate and one of the film.", "interface_dipole_eV": "How far joining raises the film's levels against the substrate's, from where a common vacuum level puts them."}, "search": ["the learned potential PET-MAD, with D3's dispersion, relaxed 32 placings, and has a work of separation of 0.33 J/m² for this one", "BN ends, before relaxing and in one cell of its face, in BN, BN at 3.2 Å", "CaF₂ ends, before relaxing and in one cell of its face, in F, Ca at 0.8 Å, F at 1.6 Å"], "other_endings": [], "bonding": "shortest distance across 2.92 Å (F–B, the film's atom first); contacts within 1.17 times their covalent radii and 0.7 Å of both atoms' shortest: none", "structure": {"cell_A": [[-1.251, 6.501, 0.0], [-5.005, -4.334, 0.0], [0.0, 0.0, 50.4]], "symbols": "B N B N B N B N B N B N B N B N B N B N B N B N B N B N B N B N B N B N B N B N B N B N B N B N B N B N B N B N B N B N B N B N B N B N B N B N B N B N B N B N B N B N F Ca F F Ca F F Ca F F Ca F F Ca F F Ca F F Ca F F Ca F F Ca F F Ca F F Ca F F Ca F F Ca F F Ca F F Ca F F Ca F F Ca F F Ca F", "substrate_atoms": 84, "positions_from_the_learned_potential_A": [[-3.74, -0.72, 6.75], [-2.49, -1.44, 6.75], [-2.51, -1.45, 10.08], [-3.76, -0.73, 10.08], [-3.75, -0.72, 13.45], [-2.5, -1.44, 13.45], [-2.5, -1.44, 16.68], [-3.75, -0.72, 16.68], [-3.74, -0.7, 20.04], [-2.49, -1.43, 20.04], [-2.49, -1.38, 23.42], [-3.74, -0.65, 23.4], [-4.99, 1.44, 6.75], [-3.74, 0.72, 6.75], [-3.76, 0.71, 10.08], [-5.01, 1.44, 10.08], [-5.0, 1.44, 13.45], [-3.75, 0.72, 13.45], [-3.75, 0.72, 16.68], [-5.0, 1.44, 16.68], [-4.99, 1.46, 20.04], [-3.74, 0.74, 20.03], [-3.74, 0.79, 23.37], [-4.99, 1.52, 23.33], [-2.49, 1.44, 6.75], [-1.23, 0.72, 6.75], [-1.26, 0.71, 10.08], [-2.51, 1.44, 10.08], [-2.5, 1.44, 13.45], [-1.25, 0.72, 13.45], [-1.25, 0.72, 16.68], [-2.5, 1.44, 16.68], [-2.49, 1.46, 20.04], [-1.24, 0.74, 20.04], [-1.24, 0.79, 23.4], [-2.49, 1.51, 23.37], [-3.74, 3.61, 6.75], [-2.49, 2.89, 6.75], [-2.51, 2.88, 10.08], [-3.76, 3.6, 10.08], [-3.75, 3.61, 13.45], [-2.5, 2.89, 13.45], [-2.5, 2.89, 16.68], [-3.75, 3.61, 16.68], [-3.74, 3.63, 20.04], [-2.49, 2.91, 20.04], [-2.49, 2.96, 23.39], [-3.74, 3.68, 23.37], [-4.99, -2.89, 6.75], [-4.99, 2.89, 6.75], [-5.01, 2.88, 10.08], [-5.01, -2.9, 10.08], [-5.0, -2.89, 13.45], [-5.0, 2.89, 13.45], [-5.0, 2.89, 16.68], [-5.0, -2.89, 16.68], [-4.99, -2.87, 20.04], [-4.99, 2.91, 20.03], [-4.99, 2.96, 23.36], [-4.99, -2.82, 23.39], [-1.23, 3.61, 6.75], [-4.99, -1.44, 6.75], [-5.01, -1.45, 10.08], [-1.26, 3.6, 10.08], [-1.25, 3.61, 13.45], [-5.0, -1.44, 13.45], [-5.0, -1.44, 16.68], [-1.25, 3.61, 16.68], [-1.24, 3.63, 20.04], [-4.99, -1.43, 20.04], [-4.99, -1.37, 23.4], [-1.24, 3.68, 23.41], [-1.23, -0.72, 6.75], [-1.23, 5.06, 6.75], [-1.26, 5.05, 10.08], [-1.26, -0.73, 10.08], [-1.25, -0.72, 13.45], [-1.25, 5.06, 13.45], [-1.25, 5.06, 16.68], [-1.25, -0.72, 16.68], [-1.24, -0.7, 20.04], [-1.24, 5.07, 20.04], [-1.24, 5.13, 23.4], [-1.24, -0.65, 23.42], [-3.09, 0.33, 43.65], [-2.67, -1.84, 42.83], [-1.0, -0.39, 42.03], [-2.67, -1.84, 40.49], [-1.01, -0.39, 39.7], [-3.09, 0.33, 38.9], [-1.01, -0.39, 37.34], [-3.09, 0.33, 36.54], [-2.67, -1.83, 35.75], [-3.09, 0.33, 34.19], [-2.67, -1.83, 33.4], [-1.0, -0.39, 32.6], [-2.67, -1.83, 31.01], [-1.0, -0.39, 30.26], [-3.09, 0.34, 29.43], [-1.0, -0.39, 27.88], [-3.09, 0.33, 27.12], [-2.67, -1.82, 26.23], [-4.34, -3.28, 43.65], [-5.17, 1.05, 42.83], [-3.5, 2.5, 42.03], [-5.18, 1.05, 40.49], [-3.51, 2.5, 39.7], [-4.34, -3.28, 38.9], [-3.51, 2.5, 37.34], [-4.34, -3.28, 36.54], [-5.18, 1.06, 35.75], [-4.34, -3.28, 34.19], [-5.18, 1.06, 33.4], [-3.51, 2.5, 32.6], [-5.17, 1.06, 31.01], [-3.51, 2.5, 30.26], [-4.34, -3.28, 29.43], [-3.51, 2.5, 27.88], [-4.34, -3.28, 27.13], [-5.18, 1.05, 26.25], [-1.84, 3.94, 43.65], [-1.42, 1.78, 42.83], [-4.75, -1.11, 42.03], [-1.42, 1.78, 40.49], [-4.76, -1.11, 39.7], [-1.84, 3.94, 38.9], [-4.76, -1.11, 37.34], [-1.84, 3.95, 36.54], [-1.42, 1.78, 35.75], [-1.84, 3.95, 34.19], [-1.42, 1.78, 33.4], [-4.76, -1.11, 32.6], [-1.42, 1.78, 31.01], [-4.76, -1.11, 30.26], [-1.84, 3.94, 29.43], [-4.75, -1.12, 27.88], [-1.84, 3.94, 27.12], [-1.42, 1.77, 26.25]], "relaxed_positions_A": [[-3.74, -0.72, 6.75], [-2.49, -1.44, 6.75], [-2.51, -1.45, 10.08], [-3.76, -0.73, 10.08], [-3.75, -0.72, 13.45], [-2.5, -1.44, 13.45], [-2.5, -1.44, 16.68], [-3.75, -0.72, 16.68], [-3.75, -0.7, 20.02], [-2.5, -1.42, 20.02], [-2.49, -1.38, 23.37], [-3.74, -0.66, 23.37], [-4.99, 1.44, 6.75], [-3.74, 0.72, 6.75], [-3.76, 0.71, 10.08], [-5.01, 1.44, 10.08], [-5.0, 1.44, 13.45], [-3.75, 0.72, 13.45], [-3.75, 0.72, 16.68], [-5.0, 1.44, 16.68], [-5.0, 1.47, 20.02], [-3.75, 0.75, 20.02], [-3.74, 0.79, 23.32], [-4.99, 1.51, 23.28], [-2.49, 1.44, 6.75], [-1.23, 0.72, 6.75], [-1.26, 0.71, 10.08], [-2.51, 1.44, 10.08], [-2.5, 1.44, 13.45], [-1.25, 0.72, 13.45], [-1.25, 0.72, 16.68], [-2.5, 1.44, 16.68], [-2.5, 1.47, 20.02], [-1.24, 0.75, 20.02], [-1.24, 0.79, 23.37], [-2.49, 1.51, 23.34], [-3.74, 3.61, 6.75], [-2.49, 2.89, 6.75], [-2.51, 2.88, 10.08], [-3.76, 3.6, 10.08], [-3.75, 3.61, 13.45], [-2.5, 2.89, 13.45], [-2.5, 2.89, 16.68], [-3.75, 3.61, 16.68], [-3.75, 3.64, 20.02], [-2.5, 2.91, 20.02], [-2.49, 2.95, 23.35], [-3.74, 3.67, 23.32], [-4.99, -2.89, 6.75], [-4.99, 2.89, 6.75], [-5.01, 2.88, 10.08], [-5.01, -2.9, 10.08], [-5.0, -2.89, 13.45], [-5.0, 2.89, 13.45], [-5.0, 2.89, 16.68], [-5.0, -2.89, 16.68], [-5.0, -2.87, 20.02], [-5.0, 2.91, 20.02], [-4.99, 2.95, 23.31], [-4.99, -2.83, 23.37], [-1.23, 3.61, 6.75], [-4.99, -1.44, 6.75], [-5.01, -1.45, 10.08], [-1.26, 3.6, 10.08], [-1.25, 3.61, 13.45], [-5.0, -1.44, 13.45], [-5.0, -1.44, 16.68], [-1.25, 3.61, 16.68], [-1.24, 3.64, 20.02], [-5.0, -1.42, 20.02], [-4.99, -1.38, 23.38], [-1.24, 3.68, 23.39], [-1.23, -0.72, 6.75], [-1.23, 5.06, 6.75], [-1.26, 5.05, 10.08], [-1.26, -0.73, 10.08], [-1.25, -0.72, 13.45], [-1.25, 5.06, 13.45], [-1.25, 5.06, 16.68], [-1.25, -0.72, 16.68], [-1.24, -0.7, 20.02], [-1.24, 5.08, 20.02], [-1.23, 5.12, 23.35], [-1.24, -0.66, 23.39], [-3.09, 0.33, 43.56], [-2.67, -1.84, 42.74], [-1.0, -0.39, 41.95], [-2.67, -1.84, 40.41], [-1.01, -0.39, 39.61], [-3.09, 0.33, 38.82], [-1.01, -0.39, 37.25], [-3.09, 0.33, 36.46], [-2.67, -1.84, 35.66], [-3.09, 0.33, 34.1], [-2.67, -1.84, 33.31], [-1.0, -0.39, 32.52], [-2.67, -1.84, 30.96], [-1.0, -0.39, 30.17], [-3.09, 0.33, 29.38], [-1.0, -0.39, 27.84], [-3.09, 0.33, 27.04], [-2.67, -1.83, 26.25], [-4.34, -3.28, 43.56], [-5.17, 1.05, 42.74], [-3.5, 2.5, 41.95], [-5.18, 1.05, 40.41], [-3.51, 2.5, 39.61], [-4.34, -3.28, 38.82], [-3.51, 2.5, 37.25], [-4.34, -3.28, 36.46], [-5.17, 1.05, 35.66], [-4.34, -3.28, 34.1], [-5.18, 1.05, 33.31], [-3.51, 2.5, 32.52], [-5.18, 1.05, 30.96], [-3.51, 2.5, 30.17], [-4.34, -3.28, 29.38], [-3.51, 2.5, 27.83], [-4.34, -3.28, 27.04], [-5.18, 1.05, 26.26], [-1.84, 3.94, 43.56], [-1.42, 1.77, 42.74], [-4.75, -1.12, 41.95], [-1.42, 1.77, 40.41], [-4.76, -1.12, 39.61], [-1.84, 3.94, 38.82], [-4.76, -1.11, 37.25], [-1.84, 3.94, 36.46], [-1.42, 1.78, 35.66], [-1.84, 3.94, 34.1], [-1.42, 1.78, 33.31], [-4.76, -1.11, 32.52], [-1.42, 1.77, 30.96], [-4.76, -1.11, 30.17], [-1.84, 3.94, 29.38], [-4.76, -1.12, 27.84], [-1.84, 3.94, 27.03], [-1.42, 1.77, 26.26]], "largest_force_eV_per_A": 0.072}, "run_times": ["structure search with the learned potential PET-MAD and D3 (138 atoms): 526 s on 16 vCPUs (AMD EPYC).", "r²SCAN+rVV10 potentials and edges of a bulk crystal in our DFT code, 2 runs (3 to 4 atoms): 3 to 9 s each on 16 vCPUs (AMD EPYC, Intel Xeon).", "HSE06 band edges of a bulk crystal in our DFT code, 2 runs (3 to 4 atoms): 4 to 5 s each on 16 vCPUs (AMD EPYC, Intel Xeon).", "r²SCAN+rVV10 relaxation of a slab in our DFT code, 3 runs (54 to 138 atoms): 55 to 335 s each on 16 vCPUs (AMD EPYC, Intel Xeon).", "r²SCAN+rVV10 single point of a slab in our DFT code, 3 runs (54 to 138 atoms): 28 to 129 s each on 16 vCPUs (AMD EPYC, Intel Xeon)."]}